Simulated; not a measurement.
{"subject": "Diffusion of Cu along the Σ11 (113)[1-10] symmetric tilt boundary of Al (fcc)", "series": ["Solutes and the host's own atoms diffusing along the Σ11 (113)[1-10] symmetric tilt boundary of Al (fcc), in which the moving element changes", "Diffusion of Cu along grain boundaries of Al (fcc), in which the boundary changes", "Diffusion of Cu along the Σ11 (113)[1-10] symmetric tilt boundary of metals, in which the host changes"], "method": "Plane-wave PAW r²SCAN, at a cutoff of 450 eV, with no spin–orbit coupling, zero-point energy, tunnelling or entropy. The periodic cell has 154 sites and one defect, 9.4 Å from its images. Its size is fixed, as are the atoms at its second boundary, 13.4 Å away. The perfect crystal's cell has 108 sites, and meshes that are about as dense. A learned potential proposed the defect's forms and the hops between them, some of several atoms at once, within about 4.5 Å of the boundary. An optimiser of ours then relaxed on r²SCAN's forces the forms that might be lowest, and the forms and saddles of the lowest routes, aiming at 0.03 eV/Å, on 4 k-points and with a Gaussian smearing of 0.25 eV. Those runs had no spin. It passed by those of the host's hops that the potential, corrected by the case's DFT results, put about 0.3 eV or more under their route's top. Hops in which atoms pass from site to site in a ring round the cell were left out. Each relaxed hop was traced from end to end, in steps that move no atom by more than about 1 Å, so a short one may have no points but its ends and its top. No frequencies were calculated. Each energy is a single point on 24 k-points, with a search for lower electronic states, extrapolated from a smearing of 0.15 eV. There the program solves a few k-points and interpolates to the rest, and the search's trials take a coarser mesh. The other methods are such single points on r²SCAN's deciding structures, on 24 k-points, scaled to their own volume of Al: PBEsol (360 eV, lengths × 1.0048) and RPBE (360 eV, lengths × 1.0177). Lengths, charges and moments are r²SCAN's. A route is a chain of hops that carries Cu on without end, at least partly along the named direction, and its migration barrier is its highest point over that defect's lowest form. A guest and its vacancy or extra atom travel together, within about half the cell's width, so routes on which they part are left out. Each activation energy counts from the lowest state in its own cell, so where the boundary binds the mover it can have a higher one than the crystal and still carry more. An activation energy adds the cost of forming that defect from the lowest state of Cu in the same cell, with the host's atoms taken from or given to the perfect crystal.", "known_errors": "In random cases without a gap, a second search, twice as hard and on another potential, changed the easiest direction's value by 0.03 eV on average (2% of the mean value), and by over 0.1 eV in 4 of 32, and the other direction's by 0.02 eV on average (1% of the mean value), and by over 0.1 eV in 3 of 32. In tests, mostly of metals' grain boundaries, a new search in a cell of about twice the area changed the easiest direction's value by 0.15 eV on average (8% of the mean value), and by over 0.1 eV in 7 of 12, and the other direction's by 0.13 eV on average (6% of the mean value), and by over 0.1 eV in 3 of 11. One ordered boundary or interface at 0 K isn't a real one, which is more disordered and has many routes.", "lab_check": "This sort missed its lab check, of activation energies in metals. Differences between guests in one metal were off by 0.41 eV, or 148% of their measured size. Differences between metals' self-diffusion were off by 0.50 eV, or 54% of their measured size. Most guests' measurements are of the triple product, which includes segregation, and were compared with the route's top over the guest in the perfect crystal. The median of three of our higher-energy boundaries stood for a polycrystal. Each was taken in its easiest direction, though a real polycrystal needs the harder ones too.", "clean_boundary": {"method": "r²SCAN", "crystal": "fcc", "sigma": 11, "disorientation_deg": 50.48, "energy_J_m2": 0.238, "excess_volume_A": 0.19, "work_of_separation_J_m2": 1.95, "roomiest_hole_radius_A": 2.15, "roomiest_hole_radius_in_the_bulk_A": 2.0, "repeat_in_coincidence_cells": 1, "found_by": "A search of 2,033 trials on interatomic potentials, ranked by the learned PET-MAD, varied the grains' slide, the boundary's number of atoms and its repeat, at the crystal's composition. r²SCAN relaxed the lowest candidates, and this is the lowest of those that ended soundly, or the simplest that ties with it."}, "in_the_perfect_crystal": [{"defect": "Cu on a site", "searched": {"PET-MAD": {"starts": 5, "forms": 1}, "r²SCAN": {"forms": 1}}, "forms": [{"form": "A", "Cu": {"neighbours_A": {"Al": [2.77, 2.77, 2.78, 2.78, 2.78, 2.78, 2.79, 2.79, 2.79, 2.79, 2.79, 2.79]}, "next_atom_beyond_those_A": 3.99, "Voronoi_volume_A3": 15.3, "from_the_nearest_Al_site_A": 0.01}, "over_the_lowest_form_eV": {"r²SCAN": 0.0}}], "lowest_form_over_the_lowest_state_of_Cu_here_eV": {"r²SCAN": 0.0, "PBEsol": 0.0, "RPBE": 0.0}}, {"defect": "Cu in place of Al, with one Al vacancy", "searched": {"PET-MAD": {"starts": 20, "forms": 4, "paths": 6}, "r²SCAN": {"forms": 4, "paths": 2}}, "forms": [{"form": "A", "Cu": {"neighbours_A": {"Al": [2.73, 2.75, 2.75, 2.75, 2.75, 2.75, 2.75, 2.76, 2.76, 2.78, 2.79]}, "next_atom_beyond_those_A": 3.96, "Voronoi_volume_A3": 15.8, "from_the_nearest_Al_site_A": 0.06}, "emptiest_Al_site_before_it_was_emptied": {"neighbours_A": {"Al": [2.82, 2.82, 2.82, 2.82, 2.82, 2.82, 2.82, 2.82, 2.82, 2.82, 2.82, 2.82]}, "next_atom_beyond_those_A": 3.99, "Voronoi_volume_A3": 15.9}, "nearest_atom_to_that_site_now_A": 2.71, "Cu_to_that_A": 2.89, "over_the_lowest_form_eV": {"r²SCAN": 0.0}}, {"form": "B", "Cu": {"neighbours_A": {"Al": [2.76, 2.77, 2.77, 2.77, 2.78, 2.78, 2.79, 2.79, 2.8, 2.8, 2.8, 2.82]}, "next_atom_beyond_those_A": 3.98, "Voronoi_volume_A3": 15.3, "from_the_nearest_Al_site_A": 0.04}, "emptiest_Al_site_before_it_was_emptied": {"neighbours_A": {"Al": [2.82, 2.82, 2.82, 2.82, 2.82, 2.82, 2.82, 2.82, 2.82, 2.82, 2.82, 2.82]}, "next_atom_beyond_those_A": 3.99, "Voronoi_volume_A3": 15.9}, "nearest_atom_to_that_site_now_A": 2.78, "Cu_to_that_A": 5.61, "over_the_lowest_form_eV": {"r²SCAN": 0.02}}], "lowest_form_over_the_lowest_state_of_Cu_here_eV": {"r²SCAN": 0.73, "PBEsol": 0.75, "RPBE": 0.64}, "main_hops": [{"hop": 1, "between_forms": ["A", "A"], "atoms_that_move_A": [["Cu", 2.95]], "Cu_at_the_top": {"neighbours_A": {"Al": [2.47, 2.47, 2.47, 2.47, 3.02, 3.02, 3.04, 3.04]}, "next_atom_beyond_those_A": 3.71, "Voronoi_volume_A3": 18.8}, "top_over_its_two_ends_eV": {"r²SCAN": [0.65, 0.65]}, "top_over_the_lowest_form_eV": {"r²SCAN": 0.65}}], "lowest_route_in_any_direction": {"hops_in_a_repeat": 4, "repeat_A": 2.83, "highest_hop": 1, "migration_barrier_eV": {"r²SCAN": 0.65, "PBEsol": 0.59, "RPBE": 0.51}}}, {"defect": "Cu as an interstitial, or on a site beside an interstitial Al atom", "not_calculated": "The learned potential put this defect's forms, and any routes that it found, over 1 eV above another's."}], "at_the_boundary": [{"defect": "Cu on a site", "searched": {"PET-MAD": {"starts": 20, "forms": 4}, "r²SCAN": {"forms": 4}}, "forms": [{"form": "A", "Cu": {"height_A": 1.45, "neighbours_A": {"Al": [2.62, 2.66, 2.67, 2.68, 2.72, 2.73, 2.74, 2.74, 2.9, 2.9, 2.91]}, "next_atom_beyond_those_A": 3.87, "Voronoi_volume_A3": 15.3, "from_the_nearest_Al_site_A": 0.12}, "over_the_lowest_form_eV": {"r²SCAN": 0.0}}, {"form": "B", "Cu": {"height_A": 3.73, "neighbours_A": {"Al": [2.75, 2.75, 2.76, 2.77, 2.77, 2.77, 2.77, 2.78, 2.79, 2.81, 2.82, 2.82]}, "next_atom_beyond_those_A": 3.97, "Voronoi_volume_A3": 15.2, "from_the_nearest_Al_site_A": 0.02}, "over_the_lowest_form_eV": {"r²SCAN": 0.1}}, {"form": "C", "Cu": {"height_A": 2.48, "neighbours_A": {"Al": [2.73, 2.74, 2.74, 2.78, 2.79, 2.79, 2.79, 2.8, 2.81, 2.81, 2.83, 2.84]}, "next_atom_beyond_those_A": 3.99, "Voronoi_volume_A3": 15.3, "from_the_nearest_Al_site_A": 0.03}, "over_the_lowest_form_eV": {"r²SCAN": 0.1}}], "lowest_form_over_the_lowest_state_of_Cu_here_eV": {"r²SCAN": 0.0, "PBEsol": 0.0, "RPBE": 0.0}}, {"defect": "Cu in place of Al, with one Al vacancy", "searched": {"PET-MAD": {"starts": 103, "forms": 73, "paths": 163}, "r²SCAN": {"forms": 26, "paths": 10, "further_tops_looked_at": 1}}, "forms": [{"form": "A", "Cu": {"height_A": 1.41, "neighbours_A": {"Al": [2.61, 2.68, 2.69, 2.69, 2.74, 2.74, 2.75, 2.78, 2.85, 2.88, 2.88]}, "next_atom_beyond_those_A": 3.89, "Voronoi_volume_A3": 15.3, "from_the_nearest_Al_site_A": 0.08}, "emptiest_Al_site_before_it_was_emptied": {"height_A": 1.34, "neighbours_A": {"Al": [2.67, 2.79, 2.8, 2.8, 2.8, 2.8, 2.82, 2.82, 2.87, 2.9, 2.9]}, "next_atom_beyond_those_A": 3.89, "Voronoi_volume_A3": 16.5}, "nearest_atom_to_that_site_now_A": 2.51, "Cu_to_that_A": 5.58, "over_the_lowest_form_eV": {"r²SCAN": 0.0}}, {"form": "B", "Cu": {"height_A": 1.39, "neighbours_A": {"Al": [2.58, 2.65, 2.69, 2.71, 2.71, 2.73, 2.78, 2.79, 2.86, 2.88, 2.9]}, "next_atom_beyond_those_A": 3.91, "Voronoi_volume_A3": 15.2, "from_the_nearest_Al_site_A": 0.09, "Bader_charge_e": -1.04}, "emptiest_Al_site_before_it_was_emptied": {"height_A": 1.34, "neighbours_A": {"Al": [2.67, 2.79, 2.8, 2.8, 2.8, 2.8, 2.82, 2.82, 2.87, 2.9, 2.9]}, "next_atom_beyond_those_A": 3.89, "Voronoi_volume_A3": 16.5}, "nearest_atom_to_that_site_now_A": 2.47, "Cu_to_that_A": 3.89, "over_the_lowest_form_eV": {"r²SCAN": 0.0}}, {"form": "C", "Cu": {"height_A": 1.44, "neighbours_A": {"Al": [2.6, 2.63, 2.64, 2.68, 2.68, 2.69, 2.72, 2.83, 2.88, 2.92]}, "next_atom_beyond_those_A": 3.86, "Voronoi_volume_A3": 16.2, "from_the_nearest_Al_site_A": 0.15}, "emptiest_Al_site_before_it_was_emptied": {"height_A": 1.34, "neighbours_A": {"Al": [2.67, 2.79, 2.8, 2.8, 2.8, 2.8, 2.82, 2.82, 2.87, 2.9, 2.9]}, "next_atom_beyond_those_A": 3.89, "Voronoi_volume_A3": 16.5}, "nearest_atom_to_that_site_now_A": 2.5, "Cu_to_that_A": 2.91, "over_the_lowest_form_eV": {"r²SCAN": 0.01}}, {"form": "D", "Cu": {"height_A": 1.47, "neighbours_A": {"Al": [2.58, 2.63, 2.67, 2.67, 2.68, 2.69, 2.7, 2.73, 2.84, 2.88]}, "next_atom_beyond_those_A": 3.83, "Voronoi_volume_A3": 15.4, "from_the_nearest_Al_site_A": 0.17}, "emptiest_Al_site_before_it_was_emptied": {"height_A": 0.0, "neighbours_A": {"Al": [2.82, 2.82, 2.87, 2.87, 2.87, 2.87, 2.87, 2.87, 2.9, 2.9, 2.9, 2.9]}, "next_atom_beyond_those_A": 4.03, "Voronoi_volume_A3": 17.0}, "nearest_atom_to_that_site_now_A": 2.69, "Cu_to_that_A": 3.02, "over_the_lowest_form_eV": {"r²SCAN": 0.06}}, {"form": "E", "Cu": {"height_A": 2.5, "neighbours_A": {"Al": [2.68, 2.72, 2.73, 2.75, 2.76, 2.76, 2.77, 2.78, 2.78, 2.81, 2.85]}, "next_atom_beyond_those_A": 3.96, "Voronoi_volume_A3": 15.9, "from_the_nearest_Al_site_A": 0.05}, "emptiest_Al_site_before_it_was_emptied": {"height_A": 1.34, "neighbours_A": {"Al": [2.67, 2.79, 2.8, 2.8, 2.8, 2.8, 2.82, 2.82, 2.87, 2.9, 2.9]}, "next_atom_beyond_those_A": 3.89, "Voronoi_volume_A3": 16.5}, "nearest_atom_to_that_site_now_A": 2.49, "Cu_to_that_A": 2.85, "over_the_lowest_form_eV": {"r²SCAN": 0.08}}, {"form": "F", "Cu": {"height_A": 1.51, "neighbours_A": {"Al": [2.61, 2.62, 2.64, 2.72, 2.72, 2.73, 2.74, 2.85, 2.85, 2.96]}, "next_atom_beyond_those_A": 3.82, "Voronoi_volume_A3": 17.1, "from_the_nearest_Al_site_A": 0.19}, "emptiest_Al_site_before_it_was_emptied": {"height_A": 1.34, "neighbours_A": {"Al": [2.67, 2.79, 2.8, 2.8, 2.8, 2.8, 2.82, 2.82, 2.87, 2.9, 2.9]}, "next_atom_beyond_those_A": 3.89, "Voronoi_volume_A3": 16.5}, "nearest_atom_to_that_site_now_A": 2.69, "Cu_to_that_A": 2.85, "over_the_lowest_form_eV": {"r²SCAN": 0.11}}, {"form": "G", "Cu": {"height_A": 1.43, "neighbours_A": {"Al": [2.6, 2.65, 2.65, 2.66, 2.66, 2.69, 2.69, 2.81, 2.86, 2.91]}, "next_atom_beyond_those_A": 3.86, "Voronoi_volume_A3": 15.6, "from_the_nearest_Al_site_A": 0.15}, "emptiest_Al_site_before_it_was_emptied": {"height_A": 2.47, "neighbours_A": {"Al": [2.79, 2.8, 2.8, 2.82, 2.82, 2.84, 2.84, 2.84, 2.84, 2.85, 2.87, 2.87]}, "next_atom_beyond_those_A": 3.97, "Voronoi_volume_A3": 16.1}, "nearest_atom_to_that_site_now_A": 2.59, "Cu_to_that_A": 2.88, "over_the_lowest_form_eV": {"r²SCAN": 0.11}}, {"form": "H", "Cu": {"height_A": 0.84, "neighbours_A": {"Al": [2.45, 2.51, 2.52, 2.64, 2.66, 2.67, 2.72]}, "next_atom_beyond_those_A": 3.6, "Voronoi_volume_A3": 18.0, "from_the_nearest_Al_site_A": 1.54}, "emptiest_Al_site_before_it_was_emptied": {"height_A": 1.34, "neighbours_A": {"Al": [2.67, 2.79, 2.8, 2.8, 2.8, 2.8, 2.82, 2.82, 2.87, 2.9, 2.9]}, "next_atom_beyond_those_A": 3.89, "Voronoi_volume_A3": 16.5}, "nearest_atom_to_that_site_now_A": 1.56, "Cu_to_that_A": 1.56, "over_the_lowest_form_eV": {"r²SCAN": 0.24}}], "lowest_form_over_the_lowest_state_of_Cu_here_eV": {"r²SCAN": 0.65, "PBEsol": 0.69, "RPBE": 0.59}, "main_hops": [{"hop": 1, "between_forms": ["C", "H"], "atoms_that_move_A": [["Cu", 1.69]], "Cu_at_the_top": {"height_A": 1.07, "neighbours_A": {"Al": [2.48, 2.5, 2.61, 2.61, 2.69, 2.86, 3.03]}, "next_atom_beyond_those_A": 3.25, "Voronoi_volume_A3": 18.1, "Bader_charge_e": -1.09}, "top_over_its_two_ends_eV": {"r²SCAN": [0.32, 0.09]}, "top_over_the_lowest_form_eV": {"r²SCAN": 0.33}}, {"hop": 2, "between_forms": ["C", "B"], "atoms_that_move_A": [["Al", 2.3]], "Al_at_the_top": {"height_A": 0.05, "neighbours_A": {"Al": [2.63, 2.71, 2.76, 2.95, 3.07, 3.12, 3.31, 3.33], "Cu": [3.13]}, "next_atom_beyond_those_A": 3.39, "Voronoi_volume_A3": 21.0}, "top_over_its_two_ends_eV": {"r²SCAN": [0.36, 0.36]}, "top_over_the_lowest_form_eV": {"r²SCAN": 0.36}}, {"hop": 3, "between_forms": ["B", "F"], "atoms_that_move_A": [["Al", 2.76]], "Al_at_the_top": {"height_A": 1.09, "neighbours_A": {"Al": [2.62, 2.62, 2.67, 2.69, 2.84, 2.99, 3.06], "Cu": [3.0]}, "next_atom_beyond_those_A": 3.37, "Voronoi_volume_A3": 19.4}, "top_over_its_two_ends_eV": {"r²SCAN": [0.42, 0.32]}, "top_over_the_lowest_form_eV": {"r²SCAN": 0.42}}, {"hop": 4, "between_forms": ["E", "one that isn't listed"], "atoms_that_move_A": [["Al", 2.75]], "Al_at_the_top": {"height_A": 0.74, "neighbours_A": {"Cu": [2.48], "Al": [2.55, 2.66, 2.78, 2.83]}, "next_atom_beyond_those_A": 3.32, "Voronoi_volume_A3": 20.8}, "top_over_the_lowest_form_eV": {"r²SCAN": 0.61}}, {"hop": 5, "between_forms": ["one that isn't listed", "one that isn't listed"], "atoms_that_move_A": [["Cu", 2.88]], "Cu_at_the_top": {"height_A": 1.87, "neighbours_A": {"Al": [2.5, 2.51, 2.51, 2.53]}, "next_atom_beyond_those_A": 2.95, "Voronoi_volume_A3": 18.6, "Bader_charge_e": -1.08}, "top_over_the_lowest_form_eV": {"r²SCAN": 0.62}}, {"hop": 6, "between_forms": ["one that isn't listed", "one that isn't listed"], "atoms_that_move_A": [["Al", 2.75]], "Al_at_the_top": {"height_A": 0.95, "neighbours_A": {"Cu": [2.47], "Al": [2.6, 2.66, 2.69, 2.83, 2.88, 3.09]}, "next_atom_beyond_those_A": 3.43, "Voronoi_volume_A3": 20.2}, "top_over_the_lowest_form_eV": {"r²SCAN": 0.63}}, {"hop": 7, "between_forms": ["E", "G"], "atoms_that_move_A": [["Cu", 2.92]], "Cu_at_the_top": {"height_A": 1.78, "neighbours_A": {"Al": [2.46, 2.47, 2.48, 2.53]}, "next_atom_beyond_those_A": 2.94, "Voronoi_volume_A3": 18.8}, "top_over_its_two_ends_eV": {"r²SCAN": [0.62, 0.59]}, "top_over_the_lowest_form_eV": {"r²SCAN": 0.7}}], "lowest_route_along_[1-10]": {"hops_in_a_repeat": 6, "repeat_A": {"[1-10]": 2.82, "[33-2]": 0.0}, "highest_hop": 3, "migration_barrier_eV": {"r²SCAN": 0.42, "PBEsol": 0.36, "RPBE": 0.31}}, "lowest_route_along_[33-2]": {"hops_in_a_repeat": 7, "repeat_A": {"[1-10]": 1.41, "[33-2]": 4.68}, "highest_hop": 7, "migration_barrier_eV": {"r²SCAN": 0.7, "PBEsol": 0.61, "RPBE": 0.51}}}, {"defect": "Cu as an interstitial, or on a site beside an interstitial Al atom", "searched": {"PET-MAD": {"starts": 123, "forms": 24, "paths": 649}, "r²SCAN": {"forms": 8, "paths": 6, "further_tops_looked_at": 43}}, "forms": [{"form": "A", "Cu": {"height_A": 0.0, "neighbours_A": {"Al": [2.37, 2.37, 2.37, 2.37, 2.38, 2.38, 2.66, 2.66, 3.08]}, "next_atom_beyond_those_A": 3.96, "Voronoi_volume_A3": 11.9, "from_the_nearest_Al_site_A": 2.12}, "over_the_lowest_form_eV": {"r²SCAN": 0.0}}, {"form": "B", "Cu": {"height_A": 1.31, "neighbours_A": {"Al": [2.33, 2.34, 2.34, 2.38, 2.53, 2.58, 2.58, 2.76]}, "next_atom_beyond_those_A": 3.44, "Voronoi_volume_A3": 12.8, "from_the_nearest_Al_site_A": 1.33}, "host_atoms_well_off_their_sites": 1, "over_the_lowest_form_eV": {"r²SCAN": 0.95}}, {"form": "C", "Cu": {"height_A": 0.0, "neighbours_A": {"Al": [2.29, 2.32, 2.33, 2.45, 2.66, 2.66, 2.68, 2.69]}, "next_atom_beyond_those_A": 3.52, "Voronoi_volume_A3": 13.3, "from_the_nearest_Al_site_A": 0.97}, "Al_atom_farthest_off_a_site": {"height_A": 0.01, "neighbours_A": {"Cu": [2.29], "Al": [2.49, 2.53, 2.53, 2.69, 2.7, 2.81, 2.81]}, "next_atom_beyond_those_A": 3.27, "Voronoi_volume_A3": 14.6, "from_the_nearest_Al_site_A": 1.33}, "Cu_to_that_A": 2.29, "host_atoms_well_off_their_sites": 1, "over_the_lowest_form_eV": {"r²SCAN": 1.05}}, {"form": "D", "Cu": {"height_A": 3.3, "neighbours_A": {"Al": [2.24, 2.27, 2.33, 2.34, 2.42, 2.43, 2.88, 2.89]}, "next_atom_beyond_those_A": 3.55, "Voronoi_volume_A3": 12.1, "from_the_nearest_Al_site_A": 1.68}, "over_the_lowest_form_eV": {"r²SCAN": 1.32}}], "lowest_form_over_the_lowest_state_of_Cu_here_eV": {"r²SCAN": 0.34, "PBEsol": 0.23, "RPBE": 0.34}, "main_hops": [{"hop": 1, "between_forms": ["D", "D"], "atoms_that_move_A": [["Cu", 0.52]], "Cu_at_the_top": {"height_A": 3.3, "neighbours_A": {"Al": [2.24, 2.29, 2.3, 2.37, 2.38, 2.42]}, "next_atom_beyond_those_A": 2.82, "Voronoi_volume_A3": 12.2}, "top_over_its_two_ends_eV": {"r²SCAN": [0.01, 0.01]}, "top_over_the_lowest_form_eV": {"r²SCAN": 1.33}}, {"hop": 2, "between_forms": ["B", "D"], "atoms_that_move_A": [["Cu", 3.22], ["Al", 1.06]], "Cu_at_the_top": {"height_A": 3.12, "neighbours_A": {"Al": [2.26, 2.28, 2.3, 2.36, 2.39, 2.46]}, "next_atom_beyond_those_A": 2.87, "Voronoi_volume_A3": 12.3}, "top_over_its_two_ends_eV": {"r²SCAN": [0.4, 0.03]}, "top_over_the_lowest_form_eV": {"r²SCAN": 1.36}}, {"hop": 3, "between_forms": ["A", "C"], "atoms_that_move_A": [["Cu", 2.5], ["Al", 1.44]], "Cu_at_the_top": {"height_A": 0.03, "neighbours_A": {"Al": [2.27, 2.27, 2.53, 2.56, 2.61, 2.62]}, "next_atom_beyond_those_A": 2.97, "Voronoi_volume_A3": 14.3}, "top_over_its_two_ends_eV": {"r²SCAN": [1.52, 0.47]}, "top_over_the_lowest_form_eV": {"r²SCAN": 1.52}}], "lowest_route_along_[1-10]": {"hops_in_a_repeat": 6, "repeat_A": {"[1-10]": 2.82, "[33-2]": 0.0}, "highest_hop": 2, "migration_barrier_eV": {"r²SCAN": 1.36, "PBEsol": 1.15, "RPBE": 1.07}}, "lowest_route_along_[33-2]": {"hops_in_a_repeat": 3, "repeat_A": {"[1-10]": 1.41, "[33-2]": 4.68}, "highest_hop": 3, "migration_barrier_eV": {"r²SCAN": 1.52, "PBEsol": 1.33, "RPBE": 1.18}}}], "result": {"in the perfect crystal": {"carried_in_r²SCAN_by": "Cu in place of Al, with one Al vacancy", "activation_energy_eV": {"r²SCAN": 1.39, "PBEsol": 1.34, "RPBE": 1.14}}, "along [1-10]": {"carried_in_r²SCAN_by": "Cu in place of Al, with one Al vacancy", "activation_energy_eV": {"r²SCAN": 1.07, "PBEsol": 1.05, "RPBE": 0.91}}, "along [33-2]": {"carried_in_r²SCAN_by": "Cu in place of Al, with one Al vacancy", "activation_energy_eV": {"r²SCAN": 1.35, "PBEsol": 1.3, "RPBE": 1.1}}, "segregation_energy_eV_negative_if_bound": {"r²SCAN": -0.05, "PBEsol": -0.06, "RPBE": -0.05}, "easiest_top_over_the_lowest_state_in_the_perfect_crystal_eV": {"r²SCAN": 1.03, "PBEsol": 0.99, "RPBE": 0.86}, "easiest_direction_less_the_perfect_crystal_eV": {"r²SCAN": -0.31, "PBEsol": -0.29, "RPBE": -0.23}, "agreement": "The methods agree on the sign. In r²SCAN, PBEsol and RPBE the activation energy is lower along the boundary. They span 0.08 eV, or 26% of the largest.", "with_the_segregation_energy_counted": {"about": "That difference plus the segregation energy is the change in the activation energy of the flux of Cu, while it's dilute and in equilibrium with the perfect crystal. A strongly bound one soon fills its sites, and then gains less.", "easiest_direction_less_the_perfect_crystal_eV": {"r²SCAN": -0.36, "PBEsol": -0.35, "RPBE": -0.29}, "agreement": "The methods agree on the sign. In r²SCAN, PBEsol and RPBE that flux has a lower activation energy along the boundary. They span 0.07 eV, or 19% of the largest."}, "log10_rates": {"about": "The common logarithm of (kT/h) exp(−E/kT), per second, with that activation energy as E. The prefactor is assumed, and entropies and correlation are left out, so it may be off by a few powers of ten.", "at_100_C": {"easiest direction": {"r²SCAN": -1.6, "PBEsol": -1.3, "RPBE": 0.6, "spread": 2.2}, "perfect crystal": {"r²SCAN": -5.9, "PBEsol": -5.2, "RPBE": -2.5, "spread": 3.4}}, "at_400_C": {"easiest direction": {"r²SCAN": 5.1, "PBEsol": 5.3, "RPBE": 6.3, "spread": 1.2}, "perfect crystal": {"r²SCAN": 2.7, "PBEsol": 3.1, "RPBE": 4.6, "spread": 1.9}}}}, "structures": {"of": "Cu in place of Al, with one Al vacancy, at the boundary, relaxed in r²SCAN", "cell_A": [[9.8863, 4.6841, 0.0], [0.0, 9.3683, 0.0], [0.0, 0.0, 26.8784]], "boundary_at_z_A": 13.44, "symbols": "Al Al Al Al Al Al Al Al Al Al Al Al Al Al Al Al Al Al Al Al Al Al Al Al Al Al Al Al Al Al Al Al Al Al Al Al Al Al Al Al Al Al Al Al Al Al Al Al Al Al Al Al Al Al Al Al Al Al Al Al Al Al Al Al Al Al Al Al Al Al Al Al Al Al Al Al Al Al Al Al Al Al Al Al Al Al Al Al Al Al Al Al Al Al Al Al Al Al Al Al Al Al Al Al Al Al Al Al Al Al Al Al Al Al Al Al Al Al Al Al Al Al Al Al Al Al Al Al Al Al Al Al Al Al Al Al Al Al Al Al Al Al Al Al Al Al Al Al Al Al Al Al Cu", "lowest_form_A": [[2.12, 2.37, 0.0], [0.71, 0.22, 1.34], [0.71, 0.22, 25.54], [3.53, 7.05, 0.0], [2.12, 4.9, 1.34], [2.12, 4.9, 25.54], [4.94, 11.73, 0.0], [3.53, 9.59, 1.34], [3.53, 9.59, 25.54], [6.36, 7.05, 0.0], [4.94, 4.9, 1.34], [4.94, 4.9, 25.54], [7.77, 11.73, 0.0], [6.36, 9.59, 1.34], [6.36, 9.59, 25.54], [9.18, 7.05, 0.0], [7.77, 4.9, 1.34], [7.77, 4.9, 25.54], [10.59, 11.73, 0.0], [9.18, 9.59, 1.34], [9.18, 9.59, 25.54], [3.53, 2.77, 2.47], [2.12, 0.64, 3.72], [2.12, 3.19, 4.91], [0.7, 1.06, 6.14], [3.53, 3.62, 7.34], [2.12, 1.49, 8.58], [2.14, 4.04, 9.77], [0.7, 1.9, 10.98], [2.14, 2.34, 13.42], [3.54, 4.48, 14.64], [0.73, 1.91, 15.89], [2.15, 4.03, 17.1], [2.13, 1.49, 18.31], [3.54, 3.62, 19.54], [0.71, 1.06, 20.73], [2.12, 3.2, 21.96], [2.12, 0.64, 23.15], [3.53, 2.77, 24.4], [4.94, 7.45, 2.48], [3.53, 5.32, 3.73], [3.53, 7.88, 4.91], [2.12, 5.74, 6.14], [4.94, 8.3, 7.34], [3.53, 6.18, 8.55], [3.54, 8.71, 9.78], [2.14, 6.56, 11.01], [4.94, 9.14, 12.26], [3.54, 6.96, 13.4], [2.14, 6.6, 15.86], [3.57, 8.74, 17.09], [3.54, 6.18, 18.3], [4.95, 8.3, 19.54], [2.13, 5.75, 20.73], [3.54, 7.88, 21.96], [3.53, 5.33, 23.15], [4.95, 7.45, 24.4], [6.36, 12.14, 2.48], [4.94, 10.01, 3.73], [4.94, 12.56, 4.91], [3.53, 10.43, 6.15], [6.35, 12.98, 7.33], [4.94, 10.85, 8.57], [4.92, 13.4, 9.77], [3.53, 11.3, 11.01], [6.28, 13.83, 12.13], [4.94, 11.73, 13.42], [6.4, 13.84, 14.78], [3.57, 11.28, 15.84], [4.95, 13.43, 17.1], [4.95, 10.86, 18.3], [6.36, 12.99, 19.54], [3.54, 10.44, 20.74], [4.95, 12.56, 21.96], [4.94, 10.01, 23.15], [6.36, 12.14, 24.4], [7.77, 7.45, 2.48], [6.35, 5.33, 3.72], [6.35, 7.88, 4.92], [4.94, 5.75, 6.14], [7.76, 8.3, 7.34], [6.35, 6.16, 8.57], [6.34, 8.71, 9.78], [4.92, 6.56, 10.99], [7.76, 9.13, 12.13], [6.37, 7.0, 13.44], [7.73, 9.15, 14.77], [4.95, 6.65, 15.84], [6.34, 8.73, 17.09], [6.37, 6.17, 18.3], [7.77, 8.3, 19.53], [4.95, 5.75, 20.73], [6.36, 7.88, 21.96], [6.36, 5.33, 23.15], [7.77, 7.45, 24.4], [9.18, 12.14, 2.48], [7.77, 10.01, 3.73], [7.77, 12.56, 4.91], [6.35, 10.43, 6.14], [9.17, 12.98, 7.34], [7.76, 10.84, 8.56], [7.75, 13.39, 9.75], [6.35, 11.26, 11.0], [9.16, 13.82, 12.11], [7.76, 11.69, 13.44], [9.23, 13.84, 14.76], [6.34, 11.26, 15.86], [7.78, 13.4, 17.13], [7.78, 10.86, 18.32], [9.2, 12.98, 19.55], [6.36, 10.44, 20.74], [7.77, 12.56, 21.97], [7.77, 10.01, 23.15], [9.18, 12.14, 24.4], [10.59, 7.45, 2.48], [9.18, 5.33, 3.73], [9.18, 7.88, 4.92], [7.77, 5.74, 6.14], [10.59, 8.29, 7.34], [9.18, 6.16, 8.56], [9.19, 8.71, 9.75], [7.75, 6.58, 10.99], [10.66, 9.14, 12.13], [9.2, 7.01, 13.43], [10.57, 9.15, 14.77], [7.78, 6.61, 15.89], [9.2, 8.72, 17.14], [9.19, 6.17, 18.32], [10.61, 8.3, 19.54], [7.78, 5.75, 20.73], [9.19, 7.88, 21.96], [9.18, 5.33, 23.15], [10.59, 7.45, 24.4], [12.0, 12.14, 2.48], [10.59, 10.01, 3.73], [10.59, 12.56, 4.91], [9.18, 10.43, 6.14], [12.01, 12.98, 7.34], [10.6, 10.84, 8.56], [10.59, 13.39, 9.75], [9.19, 11.26, 10.99], [12.01, 13.82, 12.13], [10.59, 11.69, 13.44], [12.09, 13.84, 14.76], [9.19, 11.29, 15.9], [10.61, 13.4, 17.14], [10.61, 10.85, 18.31], [12.03, 12.99, 19.53], [9.19, 10.43, 20.74], [10.6, 12.56, 21.96], [10.59, 10.01, 23.15], [12.0, 12.14, 24.4], [3.54, 4.43, 12.03]], "top_of_the_easiest_route_A": [[2.12, 2.37, 0.0], [0.71, 0.22, 1.34], [0.71, 0.22, 25.54], [3.53, 7.05, 0.0], [2.12, 4.9, 1.34], [2.12, 4.9, 25.54], [4.94, 11.73, 0.0], [3.53, 9.59, 1.34], [3.53, 9.59, 25.54], [6.36, 7.05, 0.0], [4.94, 4.9, 1.34], [4.94, 4.9, 25.54], [7.77, 11.73, 0.0], [6.36, 9.59, 1.34], [6.36, 9.59, 25.54], [9.18, 7.05, 0.0], [7.77, 4.9, 1.34], [7.77, 4.9, 25.54], [10.59, 11.73, 0.0], [9.18, 9.59, 1.34], [9.18, 9.59, 25.54], [3.54, 2.76, 2.47], [2.13, 0.63, 3.72], [2.14, 3.17, 4.91], [0.74, 1.04, 6.14], [3.57, 3.59, 7.34], [2.16, 1.46, 8.56], [2.19, 4.01, 9.78], [0.74, 1.87, 11.0], [2.16, 2.37, 13.41], [5.36, 4.55, 14.52], [0.7, 1.95, 15.88], [2.1, 4.08, 17.11], [2.1, 1.54, 18.31], [3.5, 3.65, 19.56], [0.69, 1.09, 20.73], [2.1, 3.21, 21.97], [2.1, 0.66, 23.15], [3.53, 2.77, 24.41], [4.96, 7.45, 2.47], [3.54, 5.31, 3.72], [3.55, 7.86, 4.91], [2.14, 5.72, 6.14], [4.98, 8.27, 7.33], [3.58, 6.14, 8.55], [3.58, 8.66, 9.75], [2.21, 6.52, 11.02], [4.99, 9.04, 12.11], [3.57, 6.8, 13.46], [4.9, 9.17, 14.76], [2.1, 6.6, 15.89], [3.49, 8.8, 17.14], [3.49, 6.22, 18.34], [4.92, 8.34, 19.55], [2.09, 5.78, 20.75], [3.51, 7.89, 21.97], [3.52, 5.34, 23.16], [4.94, 7.46, 24.4], [6.36, 12.13, 2.47], [4.95, 10.0, 3.72], [4.96, 12.54, 4.91], [3.56, 10.41, 6.14], [6.39, 12.95, 7.33], [4.98, 10.82, 8.56], [4.98, 13.36, 9.78], [3.57, 11.26, 10.98], [6.4, 13.77, 12.13], [4.93, 11.57, 13.34], [3.52, 11.41, 15.82], [4.89, 13.47, 17.14], [4.92, 10.9, 18.3], [6.33, 13.02, 19.54], [3.52, 10.46, 20.74], [4.93, 12.58, 21.97], [4.93, 10.03, 23.15], [6.35, 12.14, 24.41], [7.78, 7.45, 2.47], [6.37, 5.31, 3.72], [6.38, 7.86, 4.91], [4.97, 5.72, 6.14], [7.8, 8.27, 7.33], [6.39, 6.12, 8.56], [6.4, 8.67, 9.74], [4.96, 6.5, 11.0], [7.84, 9.11, 12.12], [6.38, 6.97, 13.46], [7.74, 9.17, 14.77], [4.89, 6.69, 15.96], [6.33, 8.79, 17.14], [6.33, 6.22, 18.33], [7.75, 8.34, 19.55], [4.92, 5.78, 20.75], [6.34, 7.9, 21.97], [6.34, 5.34, 23.15], [7.76, 7.46, 24.41], [9.19, 12.13, 2.47], [7.78, 10.0, 3.72], [7.79, 12.54, 4.91], [6.38, 10.41, 6.14], [9.22, 12.96, 7.33], [7.82, 10.81, 8.55], [7.82, 13.36, 9.74], [6.41, 11.22, 10.96], [9.22, 13.79, 12.12], [7.78, 11.68, 13.41], [9.1, 13.86, 14.76], [6.31, 11.39, 15.82], [7.7, 13.46, 17.09], [7.73, 10.9, 18.3], [9.14, 13.02, 19.53], [6.34, 10.46, 20.74], [7.75, 12.58, 21.97], [7.75, 10.02, 23.15], [9.17, 12.14, 24.41], [10.6, 7.45, 2.47], [9.19, 5.32, 3.72], [9.2, 7.86, 4.91], [7.8, 5.72, 6.14], [10.63, 8.27, 7.33], [9.22, 6.13, 8.56], [9.25, 8.68, 9.75], [7.79, 6.55, 11.0], [10.74, 9.12, 12.15], [9.2, 7.0, 13.44], [10.58, 9.18, 14.78], [7.71, 6.6, 15.88], [9.13, 8.74, 17.13], [9.16, 6.2, 18.32], [10.58, 8.34, 19.53], [7.75, 5.78, 20.74], [9.16, 7.9, 21.97], [9.16, 5.34, 23.15], [10.58, 7.46, 24.41], [12.01, 12.13, 2.47], [10.61, 10.0, 3.72], [10.61, 12.55, 4.91], [9.21, 10.41, 6.14], [12.04, 12.96, 7.33], [10.64, 10.82, 8.57], [10.65, 13.36, 9.75], [9.26, 11.24, 10.99], [12.08, 13.79, 12.13], [10.63, 11.68, 13.45], [11.96, 13.86, 14.77], [9.14, 11.32, 15.88], [10.56, 13.43, 17.13], [10.55, 10.89, 18.32], [11.98, 13.02, 19.55], [9.15, 10.46, 20.74], [10.57, 12.58, 21.97], [10.58, 10.02, 23.15], [12.0, 12.14, 24.41], [3.65, 4.35, 12.06]]}, "run_times": ["search for forms and paths on the learned potential PET-MAD, 24 runs (107 to 155 atoms): 2 to 1,885 s each on 8 vCPUs (AMD EPYC, Intel Xeon).", "search for forms and paths on the learned potential PET-MAD, 2 runs (153 to 155 atoms): 1,059 to 6,994 s each on 16 vCPUs (AMD EPYC).", "r²SCAN relaxations of forms, paths and saddles in the DFT code, 67 runs (107 to 155 atoms): 53 to 1,413 s each on 8 vCPUs (AMD EPYC, Intel Xeon).", "r²SCAN single point, with a search for lower electronic states, in the DFT code, 25 runs (153 to 155 atoms): 20 to 30 s each on one H100.", "PBEsol stresses of the perfect crystal, for its lattice, in the DFT code (1 atoms): 4 s on 16 vCPUs (AMD EPYC).", "PBEsol single point, with a search for lower electronic states, in the DFT code, 11 runs (153 to 155 atoms): 15 to 22 s each on one H100.", "RPBE stresses of the perfect crystal, for its lattice, in the DFT code (1 atoms): 4 s on 16 vCPUs (AMD EPYC).", "RPBE single point, with a search for lower electronic states, in the DFT code, 11 runs (153 to 155 atoms): 14 to 26 s each on one H100.", "r²SCAN single point, with a search for lower electronic states, in the DFT code (154 atoms): 311 s on 16 vCPUs (Intel Xeon).", "r²SCAN single point, with a search for lower electronic states, in the DFT code, 5 runs (107 to 108 atoms): 103 to 130 s each on 8 vCPUs (AMD EPYC).", "PBEsol single point, with a search for lower electronic states, in the DFT code, 5 runs (107 to 108 atoms): 45 to 67 s each on 8 vCPUs (AMD EPYC).", "RPBE single point, with a search for lower electronic states, in the DFT code, 5 runs (107 to 108 atoms): 45 to 63 s each on 8 vCPUs (AMD EPYC)."]}